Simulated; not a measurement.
{"formula": "Y2GeO4(CO3)", "space_group": "P-1", "property": "elastic stiffness", "method": {"name": "r²SCAN, from the stresses under strains of about 1% with the atoms relaxed, at 0 K", "program": "dft", "known_error": "In our tests of r²SCAN on semiconductors and insulators without moments, the bulk modulus was typically 6% from the measured one (167 crystals), and the shear modulus 4%, mostly too high (57)."}, "notes": ["The constants are the independent ones, in Voigt's notation, with x along a and y in the plane of a and b.", "The first three moduli are a polycrystal's, as Hill's means of Reuss's and Voigt's bounds, and they give the sound speeds and the Debye temperature. The hydrostatic bulk modulus is a single crystal's, in the limit of zero pressure. The minimum conductivity is Cahill's estimate of what vibrations alone would carry in the same solid fully disordered, at high temperature, and isn't the crystal's.", "An elastically stable crystal can still have unstable vibrations.", "The remaining notes are on the crystal's structure and ground state.", "The gap in r²SCAN is typically 20 to 30% too narrow, by our tests."], "structure": {"cell": {"a": 6.566, "b": 6.703, "c": 6.729, "alpha": 96.78, "beta": 116, "gamma": 92.9}, "sites": [["Y", "2i", 0.2474, 0.3273, 0.3186], ["Y", "2i", 0.2508, 0.0862, 0.8001], ["Ge", "2i", 0.2368, 0.8376, 0.2547], ["C", "2i", 0.3041, 0.5878, 0.7693], ["O", "2i", 0.039, 0.2477, 0.9514], ["O", "2i", 0.1578, 0.712, 0.7543], ["O", "2i", 0.163, 0.0242, 0.4166], ["O", "2i", 0.234, 0.402, 0.669], ["O", "2i", 0.3744, 0.6569, 0.4118], ["O", "2i", 0.3974, 0.9769, 0.1586], ["O", "2i", 0.4821, 0.354, 0.1228]], "relaxed_in": "r²SCAN", "starting_structure": "a guess, made by putting other elements into another crystal's structure, and relaxing or resizing it with learned potentials"}, "values": {"bulk_modulus_GPa": 131, "shear_modulus_GPa": 55.6, "young_modulus_GPa": 146, "poisson_ratio": 0.31, "elastically_stable": true, "elastic_constants_GPa": {"C11": 234, "C12": 63.8, "C13": 90.6, "C22": 232, "C23": 90.3, "C33": 225, "C44": 39.6, "C55": 65.2, "C66": 45.2, "C14": -2.8, "C15": 3.3, "C16": -1.3, "C24": -9.9, "C25": 5.1, "C26": 11.7, "C34": 9.8, "C35": 6.8, "C36": 3.0, "C45": 11.6, "C46": 7.9, "C56": -0.1}, "density_g_per_cm3": 4.74, "hydrostatic_bulk_modulus_GPa": 130, "bulk_modulus_bounds_GPa": [130, 131], "shear_modulus_bounds_GPa": [51.5, 59.8], "universal_anisotropy_index": 0.81, "bulk_over_shear_modulus": 2.35, "young_moduli_along_x_y_z_GPa": [193, 183, 165], "linear_compressibilities_along_x_y_z_per_TPa": [2.65, 2.8, 2.26], "longitudinal_sound_speed_km_per_s": 6.57, "transverse_sound_speed_km_per_s": 3.43, "mean_sound_speed_km_per_s": 3.84, "debye_temperature_K": 500, "minimum_lattice_thermal_conductivity_W_per_m_K": 1.4}, "ground_state": {"method": "r²SCAN", "program": "dft", "energy_above_hull_meV_per_atom": 0, "magnetic_order": "none"}, "run_times": {"this_property": ["r²SCAN relaxation in a fixed cell for the elastic constants, 13 runs (22 atoms, 80 k-points): from 15 s (3 steps) to 34 s (6 steps) on 16 vCPUs (AMD EPYC), summing to 5.0 min."]}}